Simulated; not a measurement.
{"series": "Adsorption of compounds of Al on a free monolayer of MoSe₂", "what_changes": "the ligands", "about": "These values are gathered from the members' own records, and the series may have further members that aren't given here. A pair of members is compared in the methods that have both. The methods disagree on it if two put it in opposite orders, each by more than any stated margin, and it's otherwise too close to tell if one is within that margin. Signs are counted likewise. A percentage is null where the mean size is within the margin. Agreement between methods doesn't show that they're right.", "quantities": [{"quantity": "adsorption energy, in eV", "methods_and_checks": ["Plane-wave PAW DFT, with one adsorbate in a periodic slab's cell. A learned potential proposed the poses, r²SCAN+rVV10 relaxed the best, and the other functionals took its lowest structure, which they relaxed again on metals and left as it was elsewhere, so another form may be lower in them. Each value is for the lowest structure found in which the adsorbate stays whole, counted from the clean slab and the free adsorbate, and is negative for binding. A member that reacted in every start, or in effect in its lowest structure, is missing. Reactions weren't searched for and no barrier was calculated, so a member with no remark on a lower product may be only metastable too. Members can also differ in their cell, as each one's coverage shows, and unlike surfaces in their slab's thickness and in how fully they're ended."], "members": [{"member": "AlCl3", "note": "0.7 per nm²; Al bonded to the surface's Se at 2.65 Å; counted from the monomer, though its vapour can be largely dimers; its class is unchecked against measurements", "r²SCAN+rVV10": -0.78, "rev-vdW-DF2": -0.71, "RPBE-D3": -0.85, "HSE06-D3": -1.15, "ωB97M-V": -0.84}, {"member": "AlMe2Cl", "note": "0.7 per nm²; Al partly bonded to the surface's Se at 2.86 Å; counted from the monomer, though its vapour can be largely dimers; its class is unchecked against measurements", "r²SCAN+rVV10": -0.58, "rev-vdW-DF2": -0.53, "RPBE-D3": -0.66, "HSE06-D3": -0.88, "ωB97M-V": -0.66}, {"member": "AlMe3", "note": "0.7 per nm²; Al partly bonded to the surface's Se at 2.94 Å; counted from the monomer, though its vapour can be largely dimers; its class is unchecked against measurements", "r²SCAN+rVV10": -0.54, "rev-vdW-DF2": -0.5, "RPBE-D3": -0.61, "HSE06-D3": -0.81, "ωB97M-V": -0.63}], "agreement": {"margin": 0.05, "all methods": {"on_each_member's_sign": {"agree": 3, "disagree": 0}, "on_each_pair's_order": {"agree": 2, "disagree": 0, "too_close_to_tell": 1}}, "rev-vdW-DF2 against r²SCAN+rVV10": {"on_each_member's_sign": {"agree": 3, "disagree": 0}, "on_each_pair's_order": {"agree": 2, "disagree": 0, "too_close_to_tell": 1}, "mean_difference": 0.0533, "mean_absolute_difference_as_percent_of_the_mean_size": 8.4, "mean_absolute_difference_in_changes_between_members_as_percent_of_their_mean_size": 12.5}, "RPBE-D3 against r²SCAN+rVV10": {"on_each_member's_sign": {"agree": 3, "disagree": 0}, "on_each_pair's_order": {"agree": 2, "disagree": 0, "too_close_to_tell": 1}, "mean_difference": -0.0733, "mean_absolute_difference_as_percent_of_the_mean_size": 11.6, "mean_absolute_difference_in_changes_between_members_as_percent_of_their_mean_size": 4.2}, "HSE06-D3 against r²SCAN+rVV10": {"on_each_member's_sign": {"agree": 3, "disagree": 0}, "on_each_pair's_order": {"agree": 2, "disagree": 0, "too_close_to_tell": 1}, "mean_difference": -0.313, "mean_absolute_difference_as_percent_of_the_mean_size": 49.5, "mean_absolute_difference_in_changes_between_members_as_percent_of_their_mean_size": 41.7}, "ωB97M-V against r²SCAN+rVV10": {"on_each_member's_sign": {"agree": 3, "disagree": 0}, "on_each_pair's_order": {"agree": 2, "disagree": 0, "too_close_to_tell": 1}, "mean_difference": -0.0767, "mean_absolute_difference_as_percent_of_the_mean_size": 12.1, "mean_absolute_difference_in_changes_between_members_as_percent_of_their_mean_size": 12.5}}}]}